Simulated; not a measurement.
{"series": "Paramagnetic pairs with an interstitial F in wurtzite GaN, at the charge -1", "what_changes": "its partner (a small v is a vacancy)", "about": "These values are gathered from the members' own records, and the series may have further members that aren't given here. A pair of members is compared in the methods that have both. The methods disagree on it if two put it in opposite orders, each by more than any stated margin, and it's otherwise too close to tell if one is within that margin. Signs are counted likewise. A percentage is null where the mean size is within the margin. Agreement between methods doesn't show that they're right.", "quantities": [{"quantity": "the principal hyperfine coupling of ⁶⁹Ga, for the shell and along the axis where it's largest in HSE06, in MHz", "methods_and_checks": ["These are calculated by DFT in VASP, in HSE06, a dielectric-dependent PBE0, r²SCAN and PBEsol, all at HSE06's static structure, with no spin–orbit coupling. Even in the hybrids, a small isotropic part can be off by tens of per cent or more for that reason, as each record's tests on radicals show. Each cell has one k-point. For the same spin density a coupling goes as 1/S. Against measured couplings, HSE06's median error in size was 7% for nuclei other than transition-metal guests' own, which passed our check, and 39% for those, which missed it: d³ and d⁵ ions were too small, and the d⁷ and d⁸ ions of Co, Ni and Cu too large."], "members": [{"member": "Be_Ga, S = 1/2", "HSE06": -104.0, "DD-PBE0": -98.3, "r²SCAN": -106.0, "PBEsol": -86.8}, {"member": "Ca_Ga, S = 1/2", "HSE06": -129.0, "DD-PBE0": -125.0, "r²SCAN": -128.0, "PBEsol": -96.6}, {"member": "Cd_Ga, S = 1/2", "HSE06": -126.0, "DD-PBE0": -122.0, "r²SCAN": -127.0, "PBEsol": -97.4}, {"member": "F_i, S = 1/2", "HSE06": -93.9, "DD-PBE0": -88.4, "r²SCAN": -95.5, "PBEsol": -81.8}, {"member": "Fe_Ga, S = 5/2", "HSE06": 8.57, "DD-PBE0": 9.32, "r²SCAN": 9.76, "PBEsol": 12.2}, {"member": "Mg_Ga, S = 1/2", "HSE06": -105.0, "DD-PBE0": -100.0, "r²SCAN": -106.0, "PBEsol": -88.0}, {"member": "Mn_Ga, S = 2", "HSE06": 19.2, "DD-PBE0": 20.2, "r²SCAN": 23.0, "PBEsol": 25.3}, {"member": "Zn_Ga, S = 1/2", "HSE06": -106.0, "DD-PBE0": -101.0, "r²SCAN": -107.0, "PBEsol": -90.2}, {"member": "v_Ga, S = 1/2", "HSE06": -107.0, "DD-PBE0": -101.0, "r²SCAN": -106.0, "PBEsol": -77.4}], "agreement": {"margin": 1.0, "all methods": {"on_each_member's_sign": {"agree": 9, "disagree": 0}, "on_each_pair's_order": {"agree": 28, "disagree": 3, "too_close_to_tell": 5}}, "DD-PBE0 against HSE06": {"on_each_member's_sign": {"agree": 9, "disagree": 0}, "on_each_pair's_order": {"agree": 32, "disagree": 0, "too_close_to_tell": 4}, "mean_difference": 4.11, "mean_absolute_difference_as_percent_of_the_mean_size": 4.6, "mean_absolute_difference_in_changes_between_members_as_percent_of_their_mean_size": 3.8}, "r²SCAN against HSE06": {"on_each_member's_sign": {"agree": 9, "disagree": 0}, "on_each_pair's_order": {"agree": 29, "disagree": 0, "too_close_to_tell": 7}, "mean_difference": 0.0433, "mean_absolute_difference_as_percent_of_the_mean_size": 1.7, "mean_absolute_difference_in_changes_between_members_as_percent_of_their_mean_size": 3.7}, "PBEsol against HSE06": {"on_each_member's_sign": {"agree": 9, "disagree": 0}, "on_each_pair's_order": {"agree": 29, "disagree": 3, "too_close_to_tell": 4}, "mean_difference": 18.0, "mean_absolute_difference_as_percent_of_the_mean_size": 20.3, "mean_absolute_difference_in_changes_between_members_as_percent_of_their_mean_size": 21.5}}}, {"quantity": "the principal hyperfine coupling of ¹⁴N, for the shell and along the axis where it's largest in HSE06, in MHz", "methods_and_checks": ["These are calculated by DFT in VASP, in HSE06, a dielectric-dependent PBE0, r²SCAN and PBEsol, all at HSE06's static structure, with no spin–orbit coupling. Even in the hybrids, a small isotropic part can be off by tens of per cent or more for that reason, as each record's tests on radicals show. Each cell has one k-point. For the same spin density a coupling goes as 1/S. Against measured couplings, HSE06's median error in size was 7% for nuclei other than transition-metal guests' own, which passed our check, and 39% for those, which missed it: d³ and d⁵ ions were too small, and the d⁷ and d⁸ ions of Co, Ni and Cu too large."], "members": [{"member": "Be_Ga, S = 1/2", "HSE06": 110.0, "DD-PBE0": 106.0, "r²SCAN": 134.0, "PBEsol": 91.4}, {"member": "Ca_Ga, S = 1/2", "HSE06": 101.0, "DD-PBE0": 96.8, "r²SCAN": 121.0, "PBEsol": 72.2}, {"member": "Cd_Ga, S = 1/2", "HSE06": 96.3, "DD-PBE0": 91.9, "r²SCAN": 116.0, "PBEsol": 71.4}, {"member": "F_i, S = 1/2", "HSE06": 112.0, "DD-PBE0": 108.0, "r²SCAN": 138.0, "PBEsol": 95.3}, {"member": "Fe_Ga, S = 5/2", "HSE06": 8.88, "DD-PBE0": 9.0, "r²SCAN": 10.6, "PBEsol": 9.21}, {"member": "Mg_Ga, S = 1/2", "HSE06": 110.0, "DD-PBE0": 106.0, "r²SCAN": 134.0, "PBEsol": 90.7}, {"member": "Mn_Ga, S = 2", "HSE06": -4.82, "DD-PBE0": -4.42, "r²SCAN": -3.47, "PBEsol": -3.68}, {"member": "Zn_Ga, S = 1/2", "HSE06": 111.0, "DD-PBE0": 107.0, "r²SCAN": 136.0, "PBEsol": 92.4}, {"member": "v_Ga, S = 1/2", "HSE06": 116.0, "DD-PBE0": 110.0, "r²SCAN": 134.0, "PBEsol": 78.1}], "agreement": {"margin": 1.0, "all methods": {"on_each_member's_sign": {"agree": 9, "disagree": 0}, "on_each_pair's_order": {"agree": 27, "disagree": 4, "too_close_to_tell": 5}}, "DD-PBE0 against HSE06": {"on_each_member's_sign": {"agree": 9, "disagree": 0}, "on_each_pair's_order": {"agree": 32, "disagree": 0, "too_close_to_tell": 4}, "mean_difference": -3.34, "mean_absolute_difference_as_percent_of_the_mean_size": 4.0, "mean_absolute_difference_in_changes_between_members_as_percent_of_their_mean_size": 4.8}, "r²SCAN against HSE06": {"on_each_member's_sign": {"agree": 9, "disagree": 0}, "on_each_pair's_order": {"agree": 28, "disagree": 2, "too_close_to_tell": 6}, "mean_difference": 17.8, "mean_absolute_difference_as_percent_of_the_mean_size": 20.7, "mean_absolute_difference_in_changes_between_members_as_percent_of_their_mean_size": 22.2}, "PBEsol against HSE06": {"on_each_member's_sign": {"agree": 9, "disagree": 0}, "on_each_pair's_order": {"agree": 27, "disagree": 4, "too_close_to_tell": 5}, "mean_difference": -18.1, "mean_absolute_difference_as_percent_of_the_mean_size": 21.6, "mean_absolute_difference_in_changes_between_members_as_percent_of_their_mean_size": 31.4}}}]}